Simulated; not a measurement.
{"formula": "RaZnH4", "space_group": "Pnma", "property": "effective masses", "method": {"name": "r²SCAN without spin–orbit coupling or phonons, as the bare bands' conductivity masses, averaged over each edge's carriers at 300 K", "program": "The DFT code and BoltzTraP2 26.3.1", "known_error": "In our tests against HSE06 with spin–orbit coupling, r²SCAN's mean masses were 8% off for the electrons of 12 semiconductors and 13% off for the holes of nine, which were mostly too light."}, "notes": ["A carrier's mass is the harmonic mean over directions.", "The distance to the next band is the least at one k-point, among the states within 0.1 eV of the edge.", "Coordinates of k are in the reciprocal axes of the conventional cell.", "The remaining notes are on the crystal's structure and ground state.", "Nearly all the compounds of Ra from which the hull is built are copies of like elements' compounds, so a missing competing phase is likelier than usual.", "The gap in r²SCAN is typically 20 to 30% too narrow, by our tests."], "values": {"electron_mass_mₑ": 1.3, "electron_masses_by_direction_mₑ": {"along b": 0.85, "along a": 1.6, "along c": 2.1}, "electron_density_of_states_mass_mₑ": 1.8, "effective_density_of_conduction_states_at_300_K_per_cm3": 6.3e+19, "conduction_bottom_at": "Γ", "distance_to_the_next_conduction_band_eV": 0.23, "hole_mass_mₑ": 1.8, "hole_masses_by_direction_mₑ": {"along b": 1.2, "along c": 2.0, "along a": 2.7}, "hole_density_of_states_mass_mₑ": 5.3, "effective_density_of_valence_states_at_300_K_per_cm3": 3.1e+20, "valence_top_at": "near k = (0.33, 0.15, 0)", "distance_to_the_next_valence_band_eV": 0.0}, "structure": {"cell": {"a": 9.272, "b": 5.327, "c": 7.339}, "sites": [["Ra", "4c", 0.1872, 0.25, 0.1553], ["Zn", "4c", 0.0528, 0.25, 0.695], ["H", "4c", 0.1767, 0.25, 0.5375], ["H", "4c", 0.3828, 0.25, 0.8588], ["H", "8d", 0.0831, 0.0042, 0.8269]], "relaxed_in": "r²SCAN", "starting_structure": "a guess, made by putting other elements into another crystal's structure, with its cell estimated from like compounds, by learned potentials and a fit to DFT's volumes"}, "ground_state": {"method": "r²SCAN", "program": "dft", "energy_above_hull_meV_per_atom": 0, "magnetic_order": "none"}, "run_times": {"this_property": ["r²SCAN single point with band energies, 6 runs (24 atoms, 45 k-points): from 14 s (bands at 201 k-points) to 70 s (bands at 320 k-points) on 16 vCPUs, summing to 4.1 min.", "r²SCAN single point with band energies (24 atoms, 45 k-points, bands at 2 k-points): 29 s on 4 vCPUs (Intel Xeon).", "BoltzTraP2, band interpolation and Boltzmann transport (24 atoms, 8 bands, 663 irreducible k-points): 20 s on 4 vCPUs (Intel Xeon).", "Together these used 69 vCPU-minutes."]}}